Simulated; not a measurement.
{"formula": "V3InC", "space_group": "Cmcm", "property": "plasma frequency and Fermi velocity", "method": {"name": "r²SCAN", "program": "The DFT code and BoltzTraP2 26.3.1", "known_error": "In our tests on 28 metals, its plasma frequencies missed the measured ones by 13% in the median and were mostly too high, most of all in the magnets Fe and FeSn, at 1.7 and 2.6 times the measured."}, "notes": ["BoltzTraP2 interpolated the bands from 144 irreducible k-points. The sums over the Fermi surface are at 300 K, without spin–orbit coupling. The plasma frequency is Drude's, unscreened. All electrons are taken to have one mean free path λ, which isn't calculated. Correlations that make electrons heavier are left out.", "These are the figures of the magnetic order that is given, and can change much with that order.", "The remaining notes are on the crystal's structure and ground state.", "r²SCAN can give a metal moments that are too large, or that the real one lacks, and can choose the wrong order."], "values": {"plasma_frequency_eV": 1.67, "rms_fermi_velocity_1e5_m_per_s": 2.07, "resistivity_times_mean_free_path_1e-16_ohm_m2": 39.4, "lowest_plasma_frequency_eV": 1.42, "highest_plasma_frequency_eV": 1.83, "resistivity_times_mean_free_path_along_best_axis_1e-16_ohm_m2": 35.0, "resistivity_times_mean_free_path_along_worst_axis_1e-16_ohm_m2": 52.3}, "structure": {"cell": {"a": 3.009, "b": 11.046, "c": 8.23}, "sites": [["V", "4c", 0, 0.0198, 0.25], ["V", "8f", 0, 0.3868, 0.0375], ["In", "4c", 0, 0.741, 0.25], ["C", "4a", 0, 0, 0]], "relaxed_in": "r²SCAN", "starting_structure": "a guess, made by putting other elements into a known structure and scaling its cell"}, "ground_state": {"method": "r²SCAN", "program": "dft", "energy_above_hull_meV_per_atom": 94, "magnetic_order": "antiferromagnetic"}, "notes_on_the_results": {"notes": ["The plasma frequency is 1.83 eV along a, 1.74 along b and 1.42 along c, with a root mean square of 1.67. On their own k-mesh, these sums have 0.34 states per eV and atom at the Fermi level.", "The resistivity times λ is 35.0 × 10⁻¹⁶ Ω m² along a, 35.2 along b and 52.3 along c, with a harmonic mean of 39.4."]}, "run_times": {"this_property": ["r²SCAN single point with band energies, 3 runs (20 atoms, 324 k-points, spin-polarised): from 32 s (bands at 60 k-points) to 4.7 min (bands at 144 k-points) on 16 vCPUs (AMD EPYC), summing to 6.4 min.", "BoltzTraP2, band interpolation and Boltzmann transport, 2 runs (20 atoms, 26 bands): 6 s (60 irreducible k-points) and 6 s (144 irreducible k-points) on 4 vCPUs (AMD EPYC).", "Together these used 1.7 vCPU-hours."]}}